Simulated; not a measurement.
{"formula": "YSc3(BO3)4", "space_group": "P-1", "property": "phonon spectrum", "method": {"name": "harmonic phonons by finite displacements in r²SCAN", "program": "The DFT code for the forces and phonopy 4.13 for the interpolation, with our own scripts for the force constants and sums", "known_error": "In our tests of r²SCAN on insulators without moments, the highest optical frequency at Γ, without any longitudinal shift, was typically 1.3% from the measured one (91 crystals) and the entropy at 298 K 1.2% (62), with nine in ten within about 6 and 4%, but one soft polar mode was 30% too low."}, "notes": ["The force constants are from frozen waves at 8 distinct wavevectors, on a superlattice that is at least 9 Å across.", "The LO–TO splitting is from Born charges and ε∞ found by perturbation theory with r²SCAN.", "The optical frequencies at Γ are without the shift of the longitudinal modes.", "On a superlattice under 10 Å across the displacements may be off by 5% or more, since it has few of the long waves on which they rest.", "The sums over the modes are given whether or not the crystal survives to each temperature, and leave out anharmonicity and thermal expansion.", "An instability between the calculated wavevectors could be missed, as could a weak one to a uniform strain.", "The Debye temperature is that of a Debye spectrum with the same mean frequency, and can lie far from the usual one, which rests on the sound waves.", "The dispersion's lines are in the reciprocal axes of the conventional cell, and run from Γ up to the wave that doubles the primitive cell. A point with * is interpolated, which is least sure for the lowest branches, and can make a real mode imaginary. At ζ = 0 the longitudinal modes have their shift for that direction. On a superlattice under 10 Å across, a low mode with * can be off by half or more, as one was in our test of HfVGe.", "Wavevectors q are in the reciprocal axes of the conventional cell.", "The remaining notes are on the crystal's structure and ground state.", "The gap in r²SCAN is typically 20 to 30% too narrow, by our tests."], "values": {"has_imaginary_modes": false, "highest_frequency_cm-1": 1382, "optical_frequencies_at_gamma_cm-1": [77, 116, 137, 155, 171, 178, 188, 196, 214, 225, 233, 242, 249, 256, 257, 270, 271, 296, 297, 305, 323, 330, 340, 345, 347, 367, 374, 388, 393, 398, 403, 423, 472, 594, 610, 621, 626, 631, 635, 637, 662, 714, 728, 732, 750, 930, 931, 947, 947, 1208, 1212, 1220, 1236, 1245, 1259, 1260, 1344], "highest_longitudinal_frequency_at_gamma_cm-1": 1382, "frequencies_at_zone_boundary_cm-1": {"q = (1/2, 1/2, 0)": [65, 89, 120, 139, 155, 158, 163, 167, 182, 190, 204, 223, 230, 238, 238, 249, 263, 267, 271, 273, 300, 302, 317, 330, 333, 338, 356, 362, 368, 374, 393, 394, 403, 413, 416, 423, 592, 597, 611, 616, 628, 634, 657, 667, 726, 731, 731, 733, 934, 935, 949, 949, 1230, 1234, 1245, 1247, 1256, 1265, 1338, 1351], "q = (0, 1/2, 0)": [83, 101, 102, 112, 121, 156, 166, 190, 194, 210, 213, 214, 225, 237, 245, 250, 254, 254, 262, 273, 276, 298, 308, 322, 324, 344, 350, 355, 368, 376, 393, 397, 420, 434, 434, 457, 606, 609, 617, 624, 638, 640, 644, 648, 740, 748, 748, 750, 930, 931, 946, 947, 1213, 1220, 1244, 1249, 1268, 1271, 1281, 1291], "q = (0, 0, 1/2)": [85, 100, 100, 121, 130, 156, 165, 170, 180, 190, 192, 204, 207, 241, 245, 255, 257, 274, 276, 280, 280, 296, 306, 309, 317, 322, 348, 353, 362, 373, 381, 401, 430, 441, 463, 485, 607, 610, 621, 626, 633, 639, 643, 647, 729, 729, 744, 744, 931, 931, 947, 947, 1215, 1217, 1238, 1242, 1256, 1258, 1347, 1348], "q = (1/2, 0, 0)": [87, 118, 121, 133, 136, 167, 174, 177, 199, 209, 211, 213, 220, 247, 258, 263, 265, 280, 283, 284, 291, 296, 301, 315, 319, 332, 344, 347, 367, 370, 379, 390, 397, 410, 414, 420, 602, 603, 616, 618, 633, 638, 650, 660, 723, 727, 731, 733, 933, 934, 948, 949, 1235, 1235, 1243, 1263, 1267, 1279, 1333, 1355], "q = (1/2, 1/2, 1/2)": [95, 109, 145, 147, 149, 175, 183, 188, 192, 198, 204, 209, 210, 217, 224, 233, 274, 276, 276, 286, 299, 302, 316, 318, 330, 332, 335, 360, 363, 366, 372, 404, 409, 418, 424, 428, 600, 608, 608, 613, 629, 641, 643, 655, 730, 731, 732, 736, 933, 934, 948, 949, 1232, 1233, 1241, 1245, 1292, 1294, 1303, 1321], "q = (0, 1/2, 1/2)": [110, 119, 135, 135, 142, 151, 161, 188, 189, 191, 212, 219, 225, 232, 238, 245, 258, 263, 272, 276, 279, 290, 290, 314, 338, 341, 345, 352, 363, 364, 381, 388, 413, 419, 470, 483, 601, 602, 623, 629, 629, 635, 650, 652, 729, 729, 775, 784, 930, 930, 947, 947, 1215, 1215, 1224, 1225, 1251, 1252, 1303, 1316], "q = (1/2, 0, 1/2)": [120, 135, 141, 147, 149, 159, 184, 184, 189, 209, 225, 228, 230, 234, 243, 249, 264, 268, 272, 275, 280, 285, 291, 298, 329, 339, 343, 355, 363, 366, 384, 400, 409, 414, 418, 423, 597, 601, 606, 608, 641, 646, 651, 662, 727, 729, 730, 731, 933, 933, 947, 948, 1235, 1240, 1240, 1242, 1301, 1306, 1307, 1330]}, "dispersion_cm-1": {"(ζ, 0, 0)": {"ζ = 0": [0, 0, 0, 78, 119, 140, 155, 174, 185, 188, 197, 214, 225, 233, 242, 249, 256, 260, 270, 271, 296, 302, 307, 330, 335, 343, 347, 364, 374, 388, 390, 397, 398, 423, 472, 491, 595, 610, 621, 631, 634, 637, 640, 662, 714, 728, 732, 750, 930, 931, 947, 947, 1212, 1220, 1236, 1244, 1253, 1259, 1344, 1382], "ζ = 1/4*": [63, 83, 109, 123, 147, 156, 170, 178, 186, 191, 201, 211, 220, 226, 246, 252, 259, 274, 278, 289, 294, 297, 306, 312, 321, 338, 347, 355, 364, 376, 378, 393, 409, 414, 447, 457, 602, 612, 620, 627, 628, 639, 646, 653, 717, 729, 730, 744, 931, 933, 947, 949, 1225, 1228, 1240, 1247, 1257, 1292, 1320, 1374], "ζ = 1/2": [87, 118, 121, 133, 136, 167, 174, 177, 199, 209, 211, 213, 220, 247, 258, 263, 265, 280, 283, 284, 291, 296, 301, 315, 319, 332, 344, 347, 367, 370, 379, 390, 397, 410, 414, 420, 602, 603, 616, 618, 633, 638, 650, 660, 723, 727, 731, 733, 933, 934, 948, 949, 1235, 1235, 1243, 1263, 1267, 1279, 1333, 1355]}, "(0, ζ, 0)": {"ζ = 0": [0, 0, 0, 79, 116, 137, 155, 173, 179, 188, 212, 217, 225, 233, 242, 249, 257, 260, 271, 272, 296, 298, 305, 323, 339, 344, 347, 364, 374, 388, 390, 398, 403, 423, 472, 485, 594, 610, 622, 626, 631, 637, 638, 662, 728, 732, 750, 756, 930, 931, 947, 947, 1208, 1220, 1236, 1243, 1259, 1259, 1304, 1344], "ζ = 1/4*": [54, 60, 96, 122, 125, 134, 152, 176, 186, 200, 205, 221, 224, 236, 238, 250, 260, 263, 267, 280, 285, 291, 301, 326, 329, 332, 355, 359, 367, 379, 396, 401, 409, 433, 463, 468, 598, 607, 620, 629, 632, 638, 641, 656, 734, 736, 751, 754, 930, 931, 946, 947, 1214, 1215, 1240, 1244, 1255, 1268, 1299, 1320], "ζ = 1/2": [83, 101, 102, 112, 121, 156, 166, 190, 194, 210, 213, 214, 225, 237, 245, 250, 254, 254, 262, 273, 276, 298, 308, 322, 324, 344, 350, 355, 368, 376, 393, 397, 420, 434, 434, 457, 606, 609, 617, 624, 638, 640, 644, 648, 740, 748, 748, 750, 930, 931, 946, 947, 1213, 1220, 1244, 1249, 1268, 1271, 1281, 1291]}, "(0, 0, ζ)": {"ζ = 0": [0, 0, 0, 80, 116, 137, 156, 173, 185, 188, 210, 214, 225, 233, 242, 250, 256, 258, 271, 271, 296, 303, 310, 327, 338, 345, 347, 366, 374, 379, 388, 395, 398, 423, 472, 492, 594, 610, 624, 626, 631, 637, 641, 662, 728, 730, 733, 750, 930, 931, 947, 947, 1209, 1220, 1236, 1244, 1259, 1260, 1344, 1350], "ζ = 1/4*": [52, 62, 92, 103, 118, 136, 157, 170, 181, 194, 204, 216, 217, 235, 242, 243, 254, 265, 276, 283, 292, 299, 312, 320, 326, 328, 349, 360, 366, 371, 384, 399, 412, 441, 464, 489, 599, 610, 624, 628, 631, 636, 641, 657, 729, 730, 737, 749, 930, 931, 947, 947, 1211, 1219, 1237, 1243, 1257, 1259, 1345, 1350], "ζ = 1/2": [85, 100, 100, 121, 130, 156, 165, 170, 180, 190, 192, 204, 207, 241, 245, 255, 257, 274, 276, 280, 280, 296, 306, 309, 317, 322, 348, 353, 362, 373, 381, 401, 430, 441, 463, 485, 607, 610, 621, 626, 633, 639, 643, 647, 729, 729, 744, 744, 931, 931, 947, 947, 1215, 1217, 1238, 1242, 1256, 1258, 1347, 1348]}}, "density_of_states": {"bin_width_cm-1": 100, "percent_of_modes": [2, 14, 20, 17, 7, 1, 13, 7, 0, 7, 0, 0, 10, 3]}, "mean_frequency_cm-1": 526, "mean_frequency_by_element_cm-1": {"Y": 177, "Sc": 264, "B": 893, "O": 499}, "debye_temperature_of_the_mean_frequency_K": 1010, "widest_gap_cm-1": 256, "branch_groups": [{"branches": 36, "range_cm-1": [0, 494], "kinetic_energy_percent": {"O": 60, "Sc": 24}}, {"branches": 8, "range_cm-1": [592, 667], "kinetic_energy_percent": {"O": 91}}, {"branches": 4, "range_cm-1": [714, 804], "kinetic_energy_percent": {"B": 70, "O": 29}}, {"branches": 2, "range_cm-1": [929, 936], "kinetic_energy_percent": {"O": 99}}, {"branches": 2, "range_cm-1": [943, 952], "kinetic_energy_percent": {"O": 99}}, {"branches": 8, "range_cm-1": [1208, 1382], "kinetic_energy_percent": {"B": 74, "O": 26}}], "zero_point_energy_meV_per_atom": 97.9, "vibrational_free_energy_meV_per_atom": {"50 K": 98, "100 K": 97, "200 K": 91, "298 K": 79, "600 K": 12, "1000 K": -127}, "vibrational_entropy_J_per_K_mol_atoms": {"50 K": 0.5, "100 K": 2.8, "200 K": 8.9, "298 K": 14.4, "600 K": 27.5, "1000 K": 38.9}, "isochoric_heat_capacity_J_per_K_mol_atoms": {"50 K": 1.5, "100 K": 5.6, "200 K": 12.0, "298 K": 15.8, "600 K": 21.2, "1000 K": 23.4}, "isochoric_specific_heat_at_298_K_J_per_g_K": 0.687, "mean_on_site_force_constant_N_per_m": {"Y": 228, "Sc": 226, "B": 611, "O": 321}, "rms_displacement_along_one_axis_at_298_K_Å": {"Y": 0.074, "Sc": 0.069, "B": 0.071, "O": 0.081}, "rms_displacement_along_one_axis_at_0_K_Å": {"Y": 0.037, "Sc": 0.042, "B": 0.052, "O": 0.056}, "rms_displacement_by_axis_at_298_K_Å": {"Y": {"a": 0.077, "b": 0.069, "c": 0.071}, "Sc": {"a": 0.068, "b": 0.068, "c": 0.069}, "B": {"a": 0.067, "b": 0.075, "c": 0.072}, "O": {"a": 0.074, "b": 0.088, "c": 0.083}}}, "structure": {"cell": {"a": 4.812, "b": 5.901, "c": 7.639, "alpha": 105.11, "beta": 90.13, "gamma": 90.04}, "sites": [["Y", "1a", 0, 0, 0], ["Sc", "1b", 0, 0, 0.5], ["Sc", "1e", 0.5, 0.5, 0], ["Sc", "1h", 0.5, 0.5, 0.5], ["B", "2i", 0.0025, 0.4933, 0.7461], ["B", "2i", 0.4973, 0.9966, 0.2588], ["O", "2i", 0.1436, 0.3534, 0.6007], ["O", "2i", 0.1512, 0.6267, 0.8909], ["O", "2i", 0.2124, 0.997, 0.2637], ["O", "2i", 0.2847, 0.4955, 0.2509], ["O", "2i", 0.3513, 0.8536, 0.6061], ["O", "2i", 0.3721, 0.1506, 0.8874]], "relaxed_in": "r²SCAN", "starting_structure": "a guess, made by putting other elements into another crystal's structure, and relaxing or resizing it with learned potentials"}, "ground_state": {"method": "r²SCAN", "program": "dft", "energy_above_hull_meV_per_atom": 14, "magnetic_order": "none"}, "notes_on_the_results": {"notes": ["The zone's boundary is listed only where a wave doubles the cell. The softest mode there has 56% of its kinetic energy on Y, 22% on O and 19% on Sc. Y moves furthest."]}, "run_times": {"this_property": ["r²SCAN single point, 73 runs (20 atoms, 64 k-points): 20 to 29 s each on 4 vCPUs (AMD EPYC), summing to 32 min.", "r²SCAN single point, 220 runs (40 atoms, 32 k-points): 9 to 24 s each on 16 vCPUs, summing to 55 min.", "r²SCAN DFPT permittivity and Born charges with their ground state (20 atoms, 48 k-points, further k-points of its own for the field's response): 17 s on 16 vCPUs (AMD EPYC).", "phonopy, phonon spectrum and thermal properties from given force constants (20 atoms): 12 s on 4 vCPUs (AMD EPYC).", "phonopy, phonon density of states from given force constants (20 atoms): 6 s on 4 vCPUs (AMD EPYC).", "phonopy, phonon dispersion from given force constants (20 atoms): 2 s on 4 vCPUs (AMD EPYC).", "Together these used 17 vCPU-hours."]}}